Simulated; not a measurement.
{"series": "Thermal ALD on C49-TiSi₂(021) from Ti(CH3)Cl3", "what_changes": "the co-reactant", "about": "These values are gathered from the members' own records, and the series may have further members that aren't given here. A pair of members is compared in the methods that have both. The methods disagree on it if two put it in opposite orders, each by more than any stated margin, and it's otherwise too close to tell if one is within that margin. Signs are counted likewise. A percentage is null where the mean size is within the margin. Agreement between methods doesn't show that they're right.", "quantities": [{"quantity": "the width of the film's window of self-limited growth up to 400 °C, in K (25 for each temperature in it)", "methods_and_checks": ["Our own mean-field simulations of thermal ALD on one face of the film, every 25 °C from 50 to 650 °C, with rate constants from plane-wave DFT: rev-vdW-DF2's structures and vibrations, and each functional's single points. Doses are 10 Pa of the precursor for 2 s and 100 Pa of each co-reactant for 10 s. optB88-vdW is close kin to rev-vdW-DF2, and RPBE has no dispersion, which can give a molecule a false barrier to landing. The model has only the film's own surface and buries free carbon only where a quantity says so, so it can miss the decomposition that ends a real window. It assumes that by-products never return, so that an uphill cycle can run, that a dose of Si or B limits itself, and that just one layer of a compound film can react in a cycle, and mixes freely. It also assumes that H and a co-reactant's own species don't crowd the precursor's, though in DFT's layers they do. Many windows rest on that, so a note gives rev-vdW-DF2's value with shared crowding where it differs. Each cycle has its own list of steps, whose choice can change a carbon-bearing precursor's growth hundreds of times, and decide whether there is any. A full layer can jam, since a step's products need their whole size in it, which can give a false lack of growth. Growth can be very sensitive to those sizes: making one residue 7% smaller cut one cycle's a hundredfold, and giving fragments that differ only in H their own sizes, in place of one, moved some onsets by over 200 K, in several functionals alike. Growth counts as the film's where it's near its composition, the precursor doesn't go on depositing with its residues, and no one foreign solid stays favoured, with over one atom a nm² of its foreign elements on the face, through all the doses (in unlimited growth, the precursor's) of the last cycle, or of most of the last ones where they swing. One usually is after some dose, so a real film may be impure. Growth doesn't count as self-limited where a longer dose of the precursor, or of a co-reactant with Al or Zn, was found to raise the deposit steeply, to several layers. All four functionals put every checked deposition from a halide, a carbonyl or RuO4 too far uphill, by about half of its enthalpy's mean size, so a lack of growth, or etching, may be false even where they agree. This model missed our pass mark against published processes (70% of each outcome right, and temperatures within 50 K, better than guessing their median and 75% in order). So did an earlier version, whose cases guided its changes. It ran at its own doses, on flat faces, and is fitted to no case, but wasn't built blind to any. Growth counted, self-limited or not, at any temperature that the paper tried, unless one foreign solid stayed favoured. The figures are rev-vdW-DF2's. Its new cases are too few for a pass. Of 6 processes that grew the metal, it grew it in 3, but all of those are just old cases with one more dose. In 6 that grew an oxide or a nitride, it grew no metal, but nothing else either. For 7 precursors, its temperatures of decomposition were a mean 219 K from the published ones (42% of the absolute temperature; +162 K with its sign), or 120 K (23%; +40 K) if their carbon can become graphite, against 85 K for guessing their median. Many of the published ones are only upper bounds, and one is disputed. On the old cases, which are no test of the changes, it grew the metal in 19 of the 24 that did (RPBE in 4, and rev-vdW-DF2 in 2 if every adsorbate crowds every other), and wrongly in 3 of the 11 that didn't. It was off by 78 K (16%; +58 K) in 18 lowest reported temperatures of growth, against 47 K for guessing, and by 267 K (50%; +255 K) in 8 of decomposition, or 126 K (24%; +37 K) with graphite, against 86 K. Temperatures outside 50 to 650 °C count as those ends, and without graphite 9 of the 15 precursors didn't decompose below 650 °C. Most of the processes that grew the metal burn the ligands of Ru, Rh or Ir, and none confirms the model's growth from a chloride, or of a silicide or an aluminide. The model also missed our pass mark on published processes for Co, Cu, Ni, Pt, W and four nitrides, with no silicide or aluminide among them. They were listed beforehand, but the model was then changed after runs on closely related cycles, and a few weren't calculated. In rev-vdW-DF2 it grew the metal in 13 of 15 that did (7 if every adsorbate crowds every other, and 4 in RPBE), though two of those were only a Cu precursor's own decomposition. The count stayed at 13 until more of nitrogen's steps were added, which made it 14, but that came after these results had been seen, so the gain is no test. It grew the metal in just 2 of 12 more that had been set aside as poorer tests. It grew a conducting nitride in 2 of 10 that did, and only from 450 °C. Of 28 that gave an oxide, another nitride or nothing, it wrongly grew the conductor in 11 (4 with that crowding), and nothing in 14. With O₂ or O₃ as the only co-reactant, all 12 processes of Co, Cu, Ni and W really gave oxides, but it gave the metal in 7. It was off by a mean 122 K (23% of the absolute temperature; +89 K with its sign) in 11 lowest reported temperatures of growth, most of all on the nitrides, against 79 K for guessing their median. In 11 temperatures of decomposition, many only bounds and none on Cu or Ni, it was off by 264 K (51%; +264 K), or 135 K (26%; +84 K) with graphite, against 66 K. Those figures count as 650 °C the 2 that didn't grow below that, and the 7 that didn't decompose (1 with graphite)."], "members": [{"member": "Si2Cl6 and then H2", "note": "The precursor's carbon has no sink in the model's main runs, so any that stays shuts the face, and limits the growth by assumption. A lack of deposition by the precursor alone, or a window's upper end, is therefore no sign that it's stable. In the other limit, if its carbon can also become graphite with no barrier, which may be too easy, the precursor alone first goes on depositing at 200 °C in rev-vdW-DF2. Only bare C atoms and chains become graphite, so any other fragments can jam the face, and delay that by over 100 K. In optB88-vdW the equations couldn't be integrated at some temperatures up to 400 °C, which count as giving no growth.", "rev-vdW-DF2": 0.0, "r²SCAN+rVV10": 0.0, "optB88-vdW": 0.0, "RPBE": 0.0}, {"member": "Si2H6", "note": "The precursor's carbon has no sink in the model's main runs, so any that stays shuts the face, and limits the growth by assumption. A lack of deposition by the precursor alone, or a window's upper end, is therefore no sign that it's stable. In the other limit, if its carbon can also become graphite with no barrier, which may be too easy, the precursor alone first goes on depositing at 200 °C in rev-vdW-DF2. Only bare C atoms and chains become graphite, so any other fragments can jam the face, and delay that by over 100 K. In optB88-vdW the equations couldn't be integrated at some temperatures up to 400 °C, which count as giving no growth. Near or below the simulated amounts of CHC*, DFT's layers rebuild the face or react, so their saturation is unsure, and a real face may go on reacting.", "rev-vdW-DF2": 0.0, "r²SCAN+rVV10": 0.0, "optB88-vdW": 0.0, "RPBE": 0.0}, {"member": "Si3H8", "note": "The precursor's carbon has no sink in the model's main runs, so any that stays shuts the face, and limits the growth by assumption. A lack of deposition by the precursor alone, or a window's upper end, is therefore no sign that it's stable. In the other limit, if its carbon can also become graphite with no barrier, which may be too easy, the precursor alone first goes on depositing at 200 °C in rev-vdW-DF2. Only bare C atoms and chains become graphite, so any other fragments can jam the face, and delay that by over 100 K. In optB88-vdW the equations couldn't be integrated at some temperatures up to 400 °C, which count as giving no growth. Near or below the simulated amounts of CHC*, DFT's layers rebuild the face or react, so their saturation is unsure, and a real face may go on reacting.", "rev-vdW-DF2": 0.0, "r²SCAN+rVV10": 0.0, "optB88-vdW": 0.0, "RPBE": 0.0}, {"member": "SiCl4 and then H2", "note": "The precursor's carbon has no sink in the model's main runs, so any that stays shuts the face, and limits the growth by assumption. A lack of deposition by the precursor alone, or a window's upper end, is therefore no sign that it's stable. In the other limit, if its carbon can also become graphite with no barrier, which may be too easy, the precursor alone first goes on depositing at 200 °C in rev-vdW-DF2. Only bare C atoms and chains become graphite, so any other fragments can jam the face, and delay that by over 100 K. In optB88-vdW the equations couldn't be integrated at some temperatures up to 400 °C, which count as giving no growth.", "rev-vdW-DF2": 0.0, "r²SCAN+rVV10": 0.0, "optB88-vdW": 0.0, "RPBE": 0.0}, {"member": "SiH2Cl2", "note": "The precursor's carbon has no sink in the model's main runs, so any that stays shuts the face, and limits the growth by assumption. A lack of deposition by the precursor alone, or a window's upper end, is therefore no sign that it's stable. In the other limit, if its carbon can also become graphite with no barrier, which may be too easy, the precursor alone first goes on depositing at 200 °C in rev-vdW-DF2. Only bare C atoms and chains become graphite, so any other fragments can jam the face, and delay that by over 100 K. In optB88-vdW the equations couldn't be integrated at some temperatures up to 400 °C, which count as giving no growth. Near or below the simulated amounts of Cl* and SiCl*, DFT's layers rebuild the face or react, so their saturation is unsure, and a real face may go on reacting.", "rev-vdW-DF2": 0.0, "r²SCAN+rVV10": 0.0, "optB88-vdW": 0.0, "RPBE": 0.0}, {"member": "SiH2I2", "note": "The precursor's carbon has no sink in the model's main runs, so any that stays shuts the face, and limits the growth by assumption. A lack of deposition by the precursor alone, or a window's upper end, is therefore no sign that it's stable. In the other limit, if its carbon can also become graphite with no barrier, which may be too easy, the precursor alone first goes on depositing at 200 °C in rev-vdW-DF2. Only bare C atoms and chains become graphite, so any other fragments can jam the face, and delay that by over 100 K. In optB88-vdW the equations couldn't be integrated at some temperatures up to 400 °C, which count as giving no growth. Near or below the simulated amounts of CHC*, DFT's layers rebuild the face or react, so their saturation is unsure, and a real face may go on reacting.", "rev-vdW-DF2": 0.0, "r²SCAN+rVV10": 0.0, "optB88-vdW": 0.0, "RPBE": 0.0}, {"member": "SiH3CH3", "note": "The precursor's carbon has no sink in the model's main runs, so any that stays shuts the face, and limits the growth by assumption. A lack of deposition by the precursor alone, or a window's upper end, is therefore no sign that it's stable. In the other limit, if its carbon can also become graphite with no barrier, which may be too easy, the precursor alone first goes on depositing at 200 °C in rev-vdW-DF2. Only bare C atoms and chains become graphite, so any other fragments can jam the face, and delay that by over 100 K. In optB88-vdW the equations couldn't be integrated at some temperatures up to 400 °C, which count as giving no growth.", "rev-vdW-DF2": 0.0, "r²SCAN+rVV10": 0.0, "optB88-vdW": 0.0, "RPBE": 0.0}, {"member": "SiH3Cl", "note": "The precursor's carbon has no sink in the model's main runs, so any that stays shuts the face, and limits the growth by assumption. A lack of deposition by the precursor alone, or a window's upper end, is therefore no sign that it's stable. In the other limit, if its carbon can also become graphite with no barrier, which may be too easy, the precursor alone first goes on depositing at 200 °C in rev-vdW-DF2. Only bare C atoms and chains become graphite, so any other fragments can jam the face, and delay that by over 100 K. In optB88-vdW the equations couldn't be integrated at some temperatures up to 400 °C, which count as giving no growth. Near or below the simulated amounts of CHC*, DFT's layers rebuild the face or react, so their saturation is unsure, and a real face may go on reacting.", "rev-vdW-DF2": 0.0, "r²SCAN+rVV10": 0.0, "optB88-vdW": 0.0, "RPBE": 0.0}, {"member": "SiH3N(CH3)2", "note": "The precursor's carbon has no sink in the model's main runs, so any that stays shuts the face, and limits the growth by assumption. A lack of deposition by the precursor alone, or a window's upper end, is therefore no sign that it's stable. In the other limit, if its carbon can also become graphite with no barrier, which may be too easy, the precursor alone first goes on depositing at 200 °C in rev-vdW-DF2. Only bare C atoms and chains become graphite, so any other fragments can jam the face, and delay that by over 100 K. In optB88-vdW the equations couldn't be integrated at some temperatures up to 400 °C, which count as giving no growth. Near or below the simulated amounts of CHC*, DFT's layers rebuild the face or react, so their saturation is unsure, and a real face may go on reacting.", "rev-vdW-DF2": 0.0, "r²SCAN+rVV10": 0.0, "optB88-vdW": 0.0, "RPBE": 0.0}, {"member": "SiH4", "note": "The precursor's carbon has no sink in the model's main runs, so any that stays shuts the face, and limits the growth by assumption. A lack of deposition by the precursor alone, or a window's upper end, is therefore no sign that it's stable. In the other limit, if its carbon can also become graphite with no barrier, which may be too easy, the precursor alone first goes on depositing at 200 °C in rev-vdW-DF2. Only bare C atoms and chains become graphite, so any other fragments can jam the face, and delay that by over 100 K. In optB88-vdW the equations couldn't be integrated at some temperatures up to 400 °C, which count as giving no growth. Near or below the simulated amounts of CHC*, DFT's layers rebuild the face or react, so their saturation is unsure, and a real face may go on reacting.", "rev-vdW-DF2": 0.0, "r²SCAN+rVV10": 0.0, "optB88-vdW": 0.0, "RPBE": 0.0}, {"member": "SiH4 and then H2", "note": "The precursor's carbon has no sink in the model's main runs, so any that stays shuts the face, and limits the growth by assumption. A lack of deposition by the precursor alone, or a window's upper end, is therefore no sign that it's stable. In the other limit, if its carbon can also become graphite with no barrier, which may be too easy, the precursor alone first goes on depositing at 200 °C in rev-vdW-DF2. Only bare C atoms and chains become graphite, so any other fragments can jam the face, and delay that by over 100 K. In optB88-vdW the equations couldn't be integrated at some temperatures up to 400 °C, which count as giving no growth.", "rev-vdW-DF2": 0.0, "r²SCAN+rVV10": 0.0, "optB88-vdW": 0.0, "RPBE": 0.0}, {"member": "SiHCl3 and then H2", "note": "The precursor's carbon has no sink in the model's main runs, so any that stays shuts the face, and limits the growth by assumption. A lack of deposition by the precursor alone, or a window's upper end, is therefore no sign that it's stable. In the other limit, if its carbon can also become graphite with no barrier, which may be too easy, the precursor alone first goes on depositing at 200 °C in rev-vdW-DF2. Only bare C atoms and chains become graphite, so any other fragments can jam the face, and delay that by over 100 K. In optB88-vdW the equations couldn't be integrated at some temperatures up to 400 °C, which count as giving no growth. Near or below the simulated amounts of Cl* and SiCl*, DFT's layers rebuild the face or react, so their saturation is unsure, and a real face may go on reacting.", "rev-vdW-DF2": 0.0, "r²SCAN+rVV10": 0.0, "optB88-vdW": 0.0, "RPBE": 0.0}], "agreement": {"margin": 25.0, "all methods but RPBE": {"on_each_member's_sign": {"agree": 0, "disagree": 0, "too_close_to_tell": 12}, "on_each_pair's_order": {"agree": 0, "disagree": 0, "too_close_to_tell": 66}}, "all methods": {"on_each_member's_sign": {"agree": 0, "disagree": 0, "too_close_to_tell": 12}, "on_each_pair's_order": {"agree": 0, "disagree": 0, "too_close_to_tell": 66}}, "r²SCAN+rVV10 against rev-vdW-DF2": {"on_each_member's_sign": {"agree": 0, "disagree": 0, "too_close_to_tell": 12}, "on_each_pair's_order": {"agree": 0, "disagree": 0, "too_close_to_tell": 66}, "mean_difference": 0.0, "mean_absolute_difference_as_percent_of_the_mean_size": null, "mean_absolute_difference_in_changes_between_members_as_percent_of_their_mean_size": null}, "optB88-vdW against rev-vdW-DF2": {"on_each_member's_sign": {"agree": 0, "disagree": 0, "too_close_to_tell": 12}, "on_each_pair's_order": {"agree": 0, "disagree": 0, "too_close_to_tell": 66}, "mean_difference": 0.0, "mean_absolute_difference_as_percent_of_the_mean_size": null, "mean_absolute_difference_in_changes_between_members_as_percent_of_their_mean_size": null}, "RPBE against rev-vdW-DF2": {"on_each_member's_sign": {"agree": 0, "disagree": 0, "too_close_to_tell": 12}, "on_each_pair's_order": {"agree": 0, "disagree": 0, "too_close_to_tell": 66}, "mean_difference": 0.0, "mean_absolute_difference_as_percent_of_the_mean_size": null, "mean_absolute_difference_in_changes_between_members_as_percent_of_their_mean_size": null}}}]}